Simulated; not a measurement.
{"film": "amorphous Al–Sn–Zn oxide (Al:Sn:Zn = 1:2:4)", "defect": "an oxygen vacancy", "series": "Oxygen vacancies in amorphous Al–Sn–Zn oxide (Al:Sn:Zn = 1:2:4), from site to site", "method": "Plane-wave PAW DFT in our DFT code, at the one k-point (¼, ¼, ¼) and at the film's own fixed lattice. r²SCAN found the structures, with the middle of a smooth cutoff at 330 eV in the searches and then at 540 eV. HSE06, DD-PBE0 and HISS are single points at those structures, at 510 eV. DD-PBE0 has 1/ε∞ = 0.287 of exact exchange, by the film's calculated ε∞, and HISS is a double range-separated hybrid. An even number of electrons was relaxed without spin, and then tested for a lower magnetic state in r²SCAN, but in the hybrids only at saddles with a narrow gap. \"HSE06, relaxed\" is no single point, but has each structure converged again in HSE06. At each charge DFT relaxed starting structures about the site, and for a full shell that stayed there a learned potential proposed more. The lowest form at the site was taken, which needn't be the lowest in the cell. Where hops were searched, it then settled, step by step, into any lower minimum that it reaches with its electrons kept, either over less than 0.2 eV or, if that minimum is no hop away, by a way no higher than its lowest hop. Values are for the settled form unless they say otherwise. A vacancy lies at that O site of the perfect film which is left over when all O are matched to those by the least movement, so it can move while trapped electrons stay on some of the same metals. An ionised one often settles at another site, and its main level then includes that move. Annealing, which wasn't done, would let an ionised one find lower sites and the glass close up further about it, and so raise its levels. Where no other start held two electrons, some moved metals or an O by 1 to 3 Å to make room for them, and how fast such a form arises is unknown. A hop moves an O or H by over 1.5 Å to another site, or changes what an H is bonded to. It keeps any trapped electrons at every minimum and saddle on its way, and in r²SCAN has a barrier back of at least 0.15 eV. Its barrier is r²SCAN's highest saddle over the start, with no zero-point energy or correction for images. Where it has several, those within 0.1 eV of that one were tested too, and some lower ones, as where its prefactor is large. Its rate adds the waiting time over any of them that lengthens the wait by a quarter or more in some method. An untested one may still be the slowest. A rate is along that one way, and counts no time in any minimum but the start. A hop's end may fall further. A single hop may be undone, so these aren't the activation energies of diffusion. Climbing-image nudged elastic bands (NEBs) ran towards the likeliest neighbouring minima. A saddle was sought at each hump, and any that converged was relaxed down both sides, until saddles, or NEBs with no hump, joined the two ends, or a few rounds had run. The lowest hops found are given, with each sort of end in turn. Rates are from harmonic transition-state theory with quantum modes and no thermal expansion, times Skodje and Truhlar's tunnelling factor for a parabolic barrier. A prefactor is one saddle's rate divided by exp(−barrier/kT), so it includes the zero-point energy, which the barrier leaves out. Every method's rate has r²SCAN's prefactor, in which any other mode within 15 cm⁻¹ of zero counts as 15. The modes are the whole cell's, at the lower cutoff. Structures and charges are r²SCAN's. A metal counts as bonded to O and to H within 2.35 and 2.2 Å for Al, 2.6 and 2.35 Å for Sn and 2.5 and 2.25 Å for Zn. A bond to O is broken or made if it passes that by 0.15 Å on both sides. Coordinates are in Å from the O, the vacant site, the H or the middle of two H.", "film's_making": "The film is modelled by 6 cubic and periodic cells of 165 atoms, with no surface and no hydrogen of their own. They're fully oxidised (Al at +3, Sn at +4, Zn at +2), so no cation dopes them, and they have no carriers. A learned potential cooled each from a melt, at 30 K/ps from 1,900 to 700 K, at no pressure. Its cations began mixed at random, and cells so small can't show whether they would separate. r²SCAN relaxed the cells to zero pressure, though a cube keeps a shear stress, mostly of 1 to 2 GPa, and aged them: it put a vacancy (neutral, and +2) or a proton at each O, or a hydride beside each metal atom, relaxed, undid that and relaxed again, and kept forms that were over 0.04 eV lower with no O–O or metal–metal bond. A wider search can still find lower ones. A sputtered or ALD film isn't made so, and its structure may differ.", "known_errors": "A random sample of defects was repeated, across some tens of amorphous oxides of In or Sn with various other cations. At the same structures, 55 r²SCAN barriers differed in VASP by 0.04 eV (root mean square; 5% of their mean). Against the RPA at the same structures, 227 barriers differed by 14% of their mean in r²SCAN, 8% in HSE06, 7% in DD-PBE0 and 18% in HISS (root mean squares). On average r²SCAN's were 7% lower, and HISS's 7% higher. The following tests are of the same methods in amorphous In–Ga–Zn oxides, and not in this film. At 34 sites r²SCAN's search was repeated with twice the effort and another seed. Of their 50 lowest barriers, 37 stayed within 0.05 eV. The rest moved by a median of 24%, and three several-fold, mostly as the defect began in another form. At the full cutoff and with opposite finite differences, 12 hops' r²SCAN prefactors moved by 0.08 of a decade (root mean square; 20%), but the harmonic approximation itself wasn't tested. Converged again in cells eight times as large, in r²SCAN at the lower cutoff, 61 barriers moved by 0.10 eV (root mean square; 12% of their mean), and most where the defect rearranges the film widely. Nine more had saddles whose filled level lay over r²SCAN's conduction edge or within 0.3 eV of it, and at least four of those ionised. Even with their electrons kept at the defect, the nine fell by 25% on average (17% in HSE06 at those structures), and two by over 75%. ", "lab_check": "Nothing that this method gives for defects in this film has been checked against measurements. Against six measured amorphous oxides with Sn or Mg, HSE06's gaps were on average 31% too narrow, and HISS's and DD-PBE0's 12 and 15% off (root mean squares). What follows is of the same method in oxides of In, Ga and Zn alone. We found no measured barrier or rate that is known to be this defect's, so these values are unchecked. Models of films' anneals and transistors' drift that were built on like calculations have missed their tests against measurements.", "cell": {"atoms": "Al10 Sn20 Zn40 O95", "side_Å": 12.66, "film's_density_g/cm³": 5.56}, "site": "cell 5, site 86 (SnZn3), an O that was chosen at random, apart from its cell's others", "charges": [{"charge": "+2", "start": {"vacant_O_site_in_the_perfect_film": {"its_metals_(and_how_many_O_each_has)": "Zn at 1.95 Å (5 O), Sn at 2.05 Å (5 O), Zn at 2.05 Å (4 O), Zn at 2.11 Å (4 O)", "Bader_charge_e": -1.29, "electron's_potential_energy_over_the_mean_at_O_eV": -0.89}}, "search": "13 relaxations at neighbouring places, 44 NEBs and 37 saddles", "hops": [{"hop": "the vacancy moves", "saddles_on_the_way": 2, "at_the_highest": "a rearrangement on the way", "film's_change": {"furthest_move": "O by 2.81 Å", "move_over_0.5_Å": "3 O, 6 Zn and 2 Sn", "bonds_broken": "1 Al–O, 3 Sn–O and 6 Zn–O", "bonds_made": "2 Sn–O and 6 Zn–O"}, "saddle": {"its_unstable_mode_moves_most": "O", "moving_O's_metals": "Zn at 1.86 Å (3 O), Sn at 2.05 Å (5 O)", "atoms_within_3.5_Å_of_the_moving_O_xyz": "O 0.00 0.00 0.00; Zn 0.01 -0.03 1.86; Sn -1.15 0.97 -1.39; Zn -2.07 -1.58 -0.24; Zn 0.85 2.44 0.72; O -2.72 0.18 -0.37; O -0.27 -0.22 -2.82; O -0.57 2.74 -0.60; Al 1.50 -0.50 -2.59; O 2.40 0.72 -1.76; O -1.70 0.11 2.70; O 1.92 -2.00 -1.70; O 1.54 -0.08 3.06; O 2.86 -1.62 1.05", "imaginary_wavenumber_cm⁻¹": 153}, "end": {"metals_about_the_emptied_site": "SnZn2"}, "end_over_the_start_eV": {"r²SCAN": -1.93, "HSE06": -1.93, "DD-PBE0": -1.94, "HISS": -1.93, "HSE06, relaxed": -1.92}, "barrier_eV": {"r²SCAN": 0.51, "HSE06": 0.51, "DD-PBE0": 0.51, "HISS": 0.49, "HSE06, relaxed": 0.5}, "barrier's_range_across_methods": {"eV": 0.02, "percent_of_their_mean": 4}, "zero-point_change_eV": 0.01, "other_saddles_that_slow_it": [{"over_r²SCAN's_highest_eV": {"r²SCAN": -0.07, "HSE06": 0.04, "DD-PBE0": 0.08, "HISS": 0.19}, "imaginary_wavenumber_cm⁻¹": 105, "zero-point_change_eV": -0.02, "prefactor_THz": {"100 °C": 10.0, "250 °C": 9.3, "400 °C": 8.9}}], "rates": {"100 °C": {"prefactor_THz": 11.0, "log10_of_the_rate_per_second": {"r²SCAN": 6.2, "HSE06": 5.5, "DD-PBE0": 5.1, "HISS": 3.8, "HSE06, relaxed": 5.6}, "range_in_decades": 2.4}, "250 °C": {"prefactor_THz": 13.0, "log10_of_the_rate_per_second": {"r²SCAN": 8.1, "HSE06": 7.6, "DD-PBE0": 7.3, "HISS": 6.4, "HSE06, relaxed": 7.7}, "range_in_decades": 1.7}, "400 °C": {"prefactor_THz": 13.0, "log10_of_the_rate_per_second": {"r²SCAN": 9.2, "HSE06": 8.7, "DD-PBE0": 8.5, "HISS": 7.8, "HSE06, relaxed": 8.8}, "range_in_decades": 1.3}}, "notes": ["Its rates count the other saddle given too, while the barrier and the prefactor beside them are those of r²SCAN's highest alone. A height over it is from single points at both saddles, as the search left them, with spin tested only at a narrow gap. Relaxed HSE06 takes HSE06's."]}, {"hop": "the vacancy moves", "saddles_on_the_way": 1, "film's_change": {"furthest_move": "O by 2.94 Å", "move_over_0.5_Å": "5 O, 1 Sn, 2 Zn and 1 Al", "bonds_broken": "1 Al–O, 3 Sn–O and 5 Zn–O", "bonds_made": "1 Sn–O and 5 Zn–O"}, "saddle": {"its_unstable_mode_moves_most": "O", "moving_O's_metals": "Sn at 1.94 Å (5 O), Zn at 1.97 Å (4 O), Zn at 2.38 Å (5 O)", "atoms_within_3.5_Å_of_the_moving_O_xyz": "O 0.00 0.00 0.00; Sn 1.90 0.31 -0.24; Zn -1.59 -0.49 1.04; Zn 0.28 -2.34 0.29; O -1.65 -2.00 -0.25; O 2.26 -1.23 1.06; O 1.63 1.30 -2.02; Zn -2.33 1.55 -0.81; O 0.53 -0.40 3.03; O -2.01 0.52 -2.34; Zn -1.98 -1.50 -2.18; O -3.21 0.80 0.75; O 2.84 1.79 0.64", "imaginary_wavenumber_cm⁻¹": 123}, "end": {"metals_about_the_emptied_site": "SnZn3"}, "end_over_the_start_eV": {"r²SCAN": -1.05, "HSE06": -1.08, "DD-PBE0": -1.06, "HISS": -1.07}, "barrier_eV": {"r²SCAN": 0.71, "HSE06": 0.77, "DD-PBE0": 0.81, "HISS": 0.88, "HSE06, relaxed": 0.79}, "barrier's_range_across_methods": {"eV": 0.16, "percent_of_their_mean": 20}, "zero-point_change_eV": -0.02, "rates": {"100 °C": {"prefactor_THz": 9.6, "log10_of_the_rate_per_second": {"r²SCAN": 3.3, "HSE06": 2.5, "DD-PBE0": 2.0, "HISS": 1.2, "HSE06, relaxed": 2.4}, "range_in_decades": 2.2}, "250 °C": {"prefactor_THz": 9.3, "log10_of_the_rate_per_second": {"r²SCAN": 6.1, "HSE06": 5.5, "DD-PBE0": 5.2, "HISS": 4.5, "HSE06, relaxed": 5.4}, "range_in_decades": 1.5}, "400 °C": {"prefactor_THz": 9.1, "log10_of_the_rate_per_second": {"r²SCAN": 7.6, "HSE06": 7.2, "DD-PBE0": 6.9, "HISS": 6.4, "HSE06, relaxed": 7.1}, "range_in_decades": 1.2}}, "notes": ["At the end, relaxing in HSE06 led to another structure, with a move of 1.0 Å, so that has no value."]}, {"hop": "the vacancy moves", "saddles_on_the_way": 4, "at_the_highest": "a rearrangement on the way", "film's_change": {"furthest_move": "O by 3.09 Å", "move_over_0.5_Å": "8 O, 6 Zn, 2 Al and 1 Sn", "bonds_broken": "2 Al–O, 3 Sn–O and 7 Zn–O", "bonds_made": "2 Al–O, 1 Sn–O and 11 Zn–O"}, "saddle": {"its_unstable_mode_moves_most": "O", "moving_O's_metals": "Zn at 1.84 Å (3 O), Sn at 1.93 Å (5 O)", "atoms_within_3.5_Å_of_the_moving_O_xyz": "O 0.00 0.00 0.00; Zn -1.10 -0.66 -1.31; Sn 1.88 -0.36 -0.20; Al -1.62 -1.09 1.65; O -2.46 -1.03 0.06; O -1.45 0.58 2.20; O 1.56 -0.52 -2.25; O -0.70 -2.57 1.24; O 1.32 0.54 2.62; O 2.58 1.53 0.31; O 2.30 -1.72 1.31; O 0.48 -2.93 -1.48; Al -0.17 1.49 3.05", "imaginary_wavenumber_cm⁻¹": 106}, "end": {"metals_about_the_emptied_site": "AlSnZn"}, "end_over_the_start_eV": {"r²SCAN": -1.24, "HSE06": -1.33, "DD-PBE0": -1.34, "HISS": -1.37, "HSE06, relaxed": -1.34}, "barrier_eV": {"r²SCAN": 0.82, "HSE06": 0.8, "DD-PBE0": 0.77, "HISS": 0.7, "HSE06, relaxed": 0.81}, "barrier's_range_across_methods": {"eV": 0.12, "percent_of_their_mean": 16}, "zero-point_change_eV": 0.02, "other_saddles_that_slow_it": [{"over_r²SCAN's_highest_eV": {"r²SCAN": -0.06, "HSE06": 0.03, "DD-PBE0": 0.1, "HISS": 0.28}, "imaginary_wavenumber_cm⁻¹": 122, "zero-point_change_eV": -0.03, "prefactor_THz": {"100 °C": 16.0, "250 °C": 14.0, "400 °C": 14.0}}], "rates": {"100 °C": {"prefactor_THz": 1.1, "log10_of_the_rate_per_second": {"r²SCAN": 0.9, "HSE06": 1.1, "DD-PBE0": 1.2, "HISS": -0.1, "HSE06, relaxed": 1.0}, "range_in_decades": 1.3}, "250 °C": {"prefactor_THz": 1.4, "log10_of_the_rate_per_second": {"r²SCAN": 4.2, "HSE06": 4.3, "DD-PBE0": 4.4, "HISS": 3.7, "HSE06, relaxed": 4.2}, "range_in_decades": 0.7}, "400 °C": {"prefactor_THz": 1.5, "log10_of_the_rate_per_second": {"r²SCAN": 6.0, "HSE06": 6.1, "DD-PBE0": 6.2, "HISS": 5.7, "HSE06, relaxed": 6.0}, "range_in_decades": 0.4}}, "notes": ["Its rates count the other saddle given too, while the barrier and the prefactor beside them are those of r²SCAN's highest alone. A height over it is from single points at both saddles, as the search left them, with spin tested only at a narrow gap. Relaxed HSE06 takes HSE06's."]}]}, {"charge": "0", "start": {"vacant_O_site_in_the_perfect_film": {"its_metals_(and_how_many_O_each_has)": "Zn at 1.95 Å (5 O), Sn at 2.05 Å (5 O), Zn at 2.05 Å (4 O), Zn at 2.11 Å (4 O)", "Bader_charge_e": -1.29, "electron's_potential_energy_over_the_mean_at_O_eV": -0.89}, "trapped_electrons": {"in_a_bond_or_lone_pair_whose_level_is_mixed_with_r²SCAN's_highest_valence_state,_or_lies_under_it": "Sn with 4 O (and gains 0.93 e), Zn with 3 O (and gains 0.22 e)", "closest_of_those_metals": "Sn–Zn at 2.81 Å, against 3.29 in the perfect film"}}, "search": "14 relaxations at neighbouring places, 27 NEBs and 21 saddles", "ionising": "It can give electrons to the conduction band. In r²SCAN the lowest such way found has its top 2.33 eV over the start. That is only an upper bound, and has no rate, since the band lies well over its true edge at this k-point.", "hops": [{"hop": "the vacancy moves", "saddles_on_the_way": 2, "film's_change": {"furthest_move": "O by 2.97 Å", "move_over_0.5_Å": "2 O and 1 Al", "bonds_broken": "1 Al–O and 2 Sn–O", "bonds_made": "2 Al–O, 1 Sn–O and 3 Zn–O"}, "saddle": {"its_unstable_mode_moves_most": "O", "moving_O's_metals": "Zn at 1.94 Å (4 O), Sn at 2.19 Å (5 O), Sn at 2.22 Å (5 O)", "atoms_within_3.5_Å_of_the_moving_O_xyz": "O 0.00 0.00 0.00; Zn -1.74 -0.79 -0.35; Sn 0.76 0.35 -2.03; Sn 1.60 -1.17 0.98; O 1.77 -1.41 -1.14; Zn -0.54 2.50 -0.52; O 2.50 0.65 1.59; O 2.37 1.37 -1.34; O 1.00 2.89 0.69; O -2.40 -1.67 1.21; Al 2.49 1.98 0.32; Zn 0.28 -2.69 -1.76; O -1.74 -2.10 -1.83", "imaginary_wavenumber_cm⁻¹": 252}, "end": {"trapped_electrons": {"of_the_highest_filled_level": "Sn with 4 O has 34% (and gains 1.04 e)"}, "metals_about_the_emptied_site": "AlSnZn"}, "end_over_the_start_eV": {"r²SCAN": -1.3, "HSE06": -1.24, "DD-PBE0": -1.22, "HISS": -1.14, "HSE06, relaxed": -1.24}, "barrier_eV": {"r²SCAN": 1.21, "HSE06": 1.55, "DD-PBE0": 1.74, "HISS": 2.17, "HSE06, relaxed": 1.54}, "barrier's_range_across_methods": {"eV": 0.97, "percent_of_their_mean": 59}, "zero-point_change_eV": -0.14, "rates": {"100 °C": {"prefactor_THz": 710.0, "log10_of_the_rate_per_second": {"r²SCAN": -1.4, "HSE06": -6.1, "DD-PBE0": -8.6, "HISS": -14.5, "HSE06, relaxed": -6.0}, "range_in_decades": 13.0}, "250 °C": {"prefactor_THz": 380.0, "log10_of_the_rate_per_second": {"r²SCAN": 3.0, "HSE06": -0.4, "DD-PBE0": -2.2, "HISS": -6.4, "HSE06, relaxed": -0.3}, "range_in_decades": 9.3}, "400 °C": {"prefactor_THz": 290.0, "log10_of_the_rate_per_second": {"r²SCAN": 5.4, "HSE06": 2.8, "DD-PBE0": 1.4, "HISS": -1.8, "HSE06, relaxed": 2.9}, "range_in_decades": 7.2}}, "notes": ["At the saddle, in DD-PBE0 and HISS, two electrons are unpaired, though the structure was found without spin."]}], "notes": ["The search went on past any minimum in which its electrons stayed on the same two metals, or in the same lone pair of a Sn, Sb or Ge, and counted that as its own site."]}], "note_on_the_runs": "A run of rough relaxations has up to four, with the time of all and the steps of the longest.", "run_times": ["rough r²SCAN relaxations of a search, in our DFT code, 8 runs (164 atoms): 205 to 1,187 s each on 4 vCPUs (AMD EPYC, Intel Xeon).", "rough r²SCAN bands, with their saddles and descents, in our DFT code, 71 runs (164 atoms): 174 to 4,640 s each on 4 vCPUs (AMD EPYC, Intel Xeon).", "r²SCAN saddle search and single point, in our DFT code, 5 runs (164 atoms): 196 to 425 s each on 8 vCPUs (AMD EPYC).", "single points in HSE06, DD-PBE0, HISS, with the search for lower states, in our DFT code, 8 runs (164 atoms): 37 to 336 s each on one H100.", "HSE06 saddle search and single point, in our DFT code, 4 runs (164 atoms): 26 to 82 s each on one H100.", "r²SCAN relaxation and single point, in our DFT code, 4 runs (164 atoms): 132 to 450 s each on 8 vCPUs (AMD EPYC, Intel Xeon).", "HSE06 relaxation and single point, in our DFT code, 4 runs (164 atoms): 25 to 33 s each on one H100.", "the whole cell's rough r²SCAN force constants, by finite differences, in our DFT code, 9 runs (164 atoms): 160 to 200 s each on one H100.", "single points in r²SCAN, HSE06, DD-PBE0, HISS, with the search for lower states, in our DFT code, 7 runs (164 atoms): 39 to 314 s each on one H100."]}